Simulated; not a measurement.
{"formula": "Fr2PtSb2", "space_group": "Cmcm", "property": "relaxed structure and formation energy", "method": {"name": "r²SCAN+rVV10", "program": "our DFT code", "known_error": "On compounds with a large volume per atom in our tests, it missed measured formation enthalpies by 0.06 eV per atom and volumes by 1.7% on average."}, "notes": ["A learned potential took the relaxation's first steps, and DFT finished it. No distortion of lower symmetry was looked for, except any that an order of spins or orbitals brings, so the crystal may be unstable against one.", "The values with spin–orbit coupling rest on a further run, with no atom moved. All the others leave it out. In our tests on six compounds, our DFT code and VASP differed by 0.01 eV per atom on average in the coupling's effect on the formation energy.", "The hull is built from a list of measured and predicted phases of these elements, in the same method. Most of those were relaxed by a learned potential and then loosely by DFT, which in a few left the potential's cell as it was.", "A label such as Fr1 counts that element's sites, in the structure's order.", "Our list of phases has no other structure of this formula, so none was compared.", "Nearly all the compounds of Fr from which the hull is built are copies of like elements' compounds, so a missing competing phase is likelier than usual.", "Francium has no stable isotope, so this crystal is radioactive.", "Without spin–orbit coupling, a narrow gap in r²SCAN+rVV10 of a compound of Sb, Te, Hg or Tl can be too wide as well as too narrow."], "structure": {"cell": {"a": 7.619, "b": 15.143, "c": 6.943}, "sites": [["Fr", "4c", 0, 0.199, 0.25], ["Fr", "4c", 0, 0.6046, 0.25], ["Pt", "4a", 0, 0, 0], ["Sb", "8g", 0.184, 0.9039, 0.25]], "relaxed_in": "r²SCAN+rVV10", "before_relaxation": {"source": "a guess, made by putting other elements into another crystal's structure, with its cell estimated from like compounds, by learned potentials and a fit to DFT's volumes", "space_group": "Cmcm", "cell": {"a": 7.794, "b": 15.1, "c": 7.091}, "sites": [["Fr", "4c", 0, 0.1994, 0.25], ["Fr", "4c", 0, 0.6051, 0.25], ["Pt", "4a", 0, 0, 0], ["Sb", "8g", 0.1816, 0.9003, 0.25]]}}, "values": {"formation_energy_eV_per_atom": -0.563, "energy_above_hull_meV_per_atom": 0, "band_gap_eV": 0.92, "gap_is_direct": false, "least_direct_gap_eV": 1.01, "density_g_per_cm3": 7.34, "volume_Å3_per_atom": 40.05, "magnetic_order": "none", "formation_energy_with_spin_orbit_eV_per_atom": -0.55, "band_gap_with_spin_orbit_eV": 0.88, "least_direct_gap_with_spin_orbit_eV": 0.93, "dimensions_of_bonding": 3, "is_polar": false, "nearest_neighbours_Å": {"Pt–Sb": 2.66, "Fr–Pt": 3.48, "Fr–Sb": 3.88}, "neighbours": {"Fr1": "2 Pt at 3.48 Å (60° apart), 6 Sb (2 at 3.93 and 4 at 4.06 Å) and 4 Fr (2 at 4.07 and 2 at 4.57 Å) [2 more Sb at 4.68 Å]", "Fr2": "8 Sb (2 at 3.88, 4 at 4.23 and 2 at 4.74 Å), 6 Fr (2 at 4.07, 2 at 4.57 and 2 at 4.70 Å) and 4 Pt at 4.48 Å", "Pt": "4 Sb at 2.66 Å, 2 Pt at 3.47 Å and 2 Fr at 3.48 Å", "Sb": "2 Pt at 2.66 Å, 1 Sb at 2.80 Å and 8 Fr at 3.88 to 4.74 Å [2 more Sb at 4.53 Å]"}, "lowest_mixture_of_other_formulas": [{"formula": "FrPtSb", "space_group": "P2_1/c", "share_of_atoms": 0.6, "formation_energy_eV_per_atom": -0.526, "structure_is_by_analogy": true}, {"formula": "FrSb", "space_group": "P2_1/c", "share_of_atoms": 0.4, "formation_energy_eV_per_atom": -0.56, "structure_is_by_analogy": true}], "energy_above_that_mixture_meV_per_atom": -23}, "notes_on_the_results": {"notes": ["The formation energy is relative to bcc Fr (a calculated form, as the solid has never been made), fcc Pt and rhombohedral Sb.", "The relaxed crystal is itself among the listed phases, one built by analogy with a form of Cs₂PtSb₂.", "No moments survive from a start with parallel spins.", "The band gap is indirect, from the zone-boundary point k = (0, 0, 0.5) to a point near k = (0.56, 0.02, 0.34). The least direct gap lies at a point near k = (0.47, 0, 0). Here k is in the reciprocal axes of the conventional cell."]}, "run_times": {"relaxation_and_ground_state": ["The learned potential PET-MAD, first guess at the structure, which DFT may not use (10 atoms): 12 s on 4 vCPUs (AMD EPYC).", "Our DFT code, r²SCAN+rVV10 single point, 2 runs (10 atoms): 60 s (16 k-points) and 2.1 min (36 k-points, spin-polarised) on 4 vCPUs (Intel Xeon).", "Our DFT code, r²SCAN+rVV10 relaxation, 2 runs (10 atoms): 56 s (90 k-points, 4 steps) and 1.7 min (36 k-points, 8 steps) on 16 vCPUs (Intel Xeon).", "Our DFT code, r²SCAN+rVV10 single point with band energies, 3 runs (10 atoms, 36 k-points): from 16 s (bands at 34 k-points) to 30 s (bands at 39 k-points) on 16 vCPUs (Intel Xeon), summing to 72 s.", "Our DFT code, r²SCAN+rVV10 single point with band energies (10 atoms, 36 k-points, bands at 29 k-points): 66 s on 4 vCPUs (Intel Xeon).", "Our DFT code, r²SCAN+rVV10+SOC single point with band energies (10 atoms, 16 k-points, bands at 11 k-points): 53 s on 16 vCPUs (AMD EPYC).", "Together these used 93 vCPU-minutes."]}}